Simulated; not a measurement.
{"formula": "Ba9As4S15", "space_group": "R3m", "property": "Bader charges", "method": {"name": "r²SCAN+rVV10, with Bader's analysis of the density", "program": "our DFT code", "known_error": "In our tests on over 100 crystals, our DFT code's and VASP's mean charges of an element differed by 0.01 e in the median, and by about 0.3 e at most, in perchlorates, where our DFT code's match a calculation with all the electrons."}, "notes": ["Sites are numbered by element in the order of the structure's list, and are given only where an element's atoms differ by 0.05 e or more.", "A Bader charge is not an oxidation state: in a salt it's usually smaller, and in an alloy it also counts how the atoms share the space.", "Our own script averages the atoms' charges, and gives any maximum of the density on a bond between two like atoms of a non-metal or metalloid to those atoms.", "The remaining notes are on the crystal's structure and ground state.", "The gap in r²SCAN+rVV10 is typically 20 to 30% too narrow, by our tests."], "values": {"mean_charges_e": {"Ba": 1.49, "As": 0.79, "S": -1.11}, "charges_of_unlike_sites_e": {"S1": -1.41, "S2": -1.04, "S3": -1.04, "S4": -1.02}, "mean_basin_volumes_Å3": {"Ba": 27.2, "As": 22.9, "S": 32.7}}, "structure": {"cell": {"a": 18.837, "c": 8.073}, "sites": [["Ba", "9b", 0.0854, 0.9146, 0], ["Ba", "18c", 0.1063, 0.4251, 0.1574], ["As", "3a", 0, 0, 0.5994], ["As", "9b", 0.1937, 0.8063, 0.7281], ["S", "9b", 0.1468, 0.8532, 0.2972], ["S", "9b", 0.2514, 0.7486, 0.8905], ["S", "9b", 0.2711, 0.7289, 0.3926], ["S", "18c", 0.02, 0.4188, 0.5018]], "relaxed_in": "r²SCAN+rVV10", "starting_structure": "a guess, made by putting other elements into another crystal's structure, and relaxing or resizing it with learned potentials"}, "ground_state": {"method": "r²SCAN+rVV10", "program": "our DFT code", "energy_above_hull_meV_per_atom": 7, "magnetic_order": "none"}, "run_times": {"this_property": ["Our DFT code, r²SCAN+rVV10 single point with Bader charges (28 atoms, 54 k-points): 39 s on 16 vCPUs (AMD EPYC)."]}}